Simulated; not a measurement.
{"formula": "FrSr2AtO6", "space_group": "R3", "property": "orbital make-up of the electronic states", "method": {"name": "r²SCAN, with Löwdin's projections of the states", "program": "our DFT code", "known_error": "In our tests on 61 crystals, our DFT code and VASP agreed within 0.05 eV on a centre and 1 point on a share nine times in ten, but another choice of orbitals often changes a share by 10 to 60% of itself, and typically moves a centre by 0.1 eV, or by 0.3 for an early metal's d and 0.7 for a metal's p."}, "notes": ["Our DFT code projects the states on free atoms' orbitals, made orthogonal by Löwdin's method, and our own script averages over energy, so counts and shares are approximate.", "A shell's centre is the mean energy of the middle 80% of its filled states, over all its element's atoms, and its marks are the means around their 10% and 90% points. Its count includes its share of the bonds, so a formally empty shell has one too.", "What a shell has below the lowest energy that is counted, as in the 2s bands of N, O and F, is left out, so its count can be short.", "Energies are from the valence-band top, and states are counted down to −12 eV. A shell may have gaps between its marks, so its centre is a mean and needn't be a level. Weight in a distant band can pull a mark far out, and the centre too.", "The shares of the highest filled and the lowest empty state are means over any states that are degenerate with them. Those within 0.3 eV can differ, since a flatter band nearby can outweigh that state.", "The rest of the states lies in shells that aren't named, such as most elements' outer s, or in no orbital, as between the atoms. At the lowest empty state it is so large that the named shells are a poor description. Most metals' empty p shells aren't projected on, so their neighbours' counts and shares take in part of that weight.", "The empty d shell of Sr is projected on for the shares, and not for the counts.", "The d shell of Sr is wide enough to take in part of the neighbours' states, so its weight in the filled states can be too high.", "These states are calculated without spin–orbit coupling, which would split At 6p.", "The remaining notes are on the crystal's structure and ground state.", "Nearly all the compounds of At and Fr from which the hull is built are copies of like elements' compounds, so a missing competing phase is likelier than usual.", "Spin–orbit coupling, left out unless a result names it, is strong in At. In our r²SCAN tests it raised four astatides' formation energies by 0.2 eV per At atom, lowered KAtF₄'s by as much, and narrowed the astatides' gaps by up to 0.9 eV.", "The gap in r²SCAN is typically 20 to 30% too narrow, by our tests."], "values": {"filled_shells": {"At 6p": {"electrons_per_atom": 1.5, "centre_eV": -4.74, "lower_mark_eV": -5.4, "upper_mark_eV": -4.6}, "O 2p": {"electrons_per_atom": 5.1, "centre_eV": -1.41, "lower_mark_eV": -4.3, "upper_mark_eV": -0.2}}, "shares_within_0.3_eV_of_the_valence_band_top_percent": {"O 2p": 94, "Sr 4d": 3, "the rest": 3}, "shares_within_0.3_eV_of_the_conduction_band_bottom_percent": {"O 2p": 64, "Sr 4d": 3, "the rest": 32}, "shares_of_the_highest_filled_state_percent": {"O 2p": 97, "the rest": 2}, "shares_of_the_lowest_empty_state_percent": {"O 2p": 58, "Sr 4d": 3, "the rest": 40}}, "structure": {"cell": {"a": 6.247, "c": 17.013}, "sites": [["Fr", "3a", 0, 0, 0], ["Sr", "3a", 0, 0, 0.216], ["Sr", "3a", 0, 0, 0.7417], ["At", "3a", 0, 0, 0.5431], ["O", "9b", 0.032, 0.287, 0.4803], ["O", "9b", 0.1322, 0.7452, 0.284]], "relaxed_in": "r²SCAN", "starting_structure": "a guess, made by putting other elements into another crystal's structure, with its cell estimated from like compounds, by learned potentials and a fit to DFT's volumes"}, "ground_state": {"method": "r²SCAN", "program": "our DFT code", "energy_above_hull_meV_per_atom": 57, "magnetic_order": "none"}, "run_times": {"this_property": ["Our DFT code, r²SCAN single point with density of states, 2 runs (10 atoms, 5×5×5 k-mesh, 11×11×11 k-mesh for the density of states): 47 to 48 s each on 16 vCPUs (Intel Xeon).", "Of these, the runs added for the analysis of the shells (methods run: r²SCAN) used 13 vCPU-minutes.", "Of these, the runs added for the analysis of the band edges (methods run: r²SCAN) used 13 vCPU-minutes.", "A calculation may also rest on runs that weren't added for it."]}}